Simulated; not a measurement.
{"material": "Pca2₁ HfO₂(210) on Pnma Ca₂GeO₄(010)", "family": "junctions of semiconductors and insulators", "design": {"substrate": "Ca2GeO4", "film": "HfO2 Pca2_1", "fit": 1}, "method": "One abrupt interface between two stoichiometric slabs in vacuum, at 0 K, with the film strained to the substrate. Indices are on the axes of each space group's standard setting. Each crystal was relaxed beforehand in r²SCAN+rVV10 in VASP. The learned potential PET-MAD ranked its faces and endings, and with D3 chose the arrangement, and but for magnetic metals and some other magnets set the film's thinning and inner displacements and each slab's far face, which DFT holds as they are. r²SCAN+rVV10 in our DFT code (PAW, 480 eV, dipole correction) relaxed up to 6 Å on each side of the interface, and the same atoms of each slab alone, for up to three pairs of endings. The values are those of the pair with the highest work of separation less the cost of its two cuts, which is the potential's less what the bare slabs gain in DFT. Band edges are those of the unstrained bulk crystals in HSE06, plus any spin–orbit shift from r²SCAN in VASP, lined up by the atoms' potentials in each slab's middle, and followed to the interface along any field there.", "check_against_measurements": {"summary": "The valence offsets were compared with published measurements on 103 pairs, whatever face was measured, and the conduction offsets on 40, many of them derived from measured gaps. They were 0.91 and 0.93 eV off (root mean square). Half of the valence offsets were within 0.38 eV, but 19 missed by over 1 eV, and the worst by 3.9 eV. Sorted afterwards, those with a face that is said to be made neutral by a partly filled plane, or with a warning of a field, did no better than predicting no change, and those with a gap of over 6 eV were about 1.2 eV off. The work and the dipole are unchecked. About a fifth of the library was added after this comparison: most of its magnets, ordered alloys and semimetals, every crystal of over 24 atoms, and those with Pr, Nd or a noble gas.", "properties": {"valence offset": {"bar": "missed, with a mean error in a change of 0.92 eV, against a bar of 0.35 and 1.76 for predicting no change", "least_change_taken_as_resolved": "0.95 eV"}, "conduction offset": {"bar": "missed, with a mean error in a change of 0.70 eV, against a bar of 0.35 and 1.42 for predicting no change", "least_change_taken_as_resolved": "0.95 eV"}}}, "warnings": ["Only those faces of Ca₂GeO₄ that have small cells were tried, so it may have one of lower energy.", "Nothing tests how far the two crystals would react in time, or whether this interface could be grown. Other faces, endings or oxygen contents can give very different values."], "caution": "Some of these results are doubtful; see the notes after them.", "substrate": {"formula": "Ca2GeO4", "space_group": "Pnma", "lattice_lengths_A": [11.354, 6.769, 5.237], "face": "(010)", "cells_in_the_ending": 1, "outer_planes_before_relaxing": "CaO₂, Ca₂Ge₂O₄ at 1.7 Å (the cut goes through a plane of Ca₂O₄, and leaves it partly filled, with CaO₂)", "on_the_relaxed_bare_face": "each element's outermost atom lies at a depth of 0.0 Å for O, 0.0 Å for Ca and 1.4 Å for Ge", "hse06_gap_eV": 5.45, "r2scan_rvv10_gap_without_spin_orbit_coupling_eV": 4.23, "spin_orbit_coupling_included": true, "bare_ionisation_energy_eV": 6.72, "bare_electron_affinity_eV": 1.27}, "film": {"formula": "HfO2", "space_group": "Pca2_1", "lattice_lengths_A": [5.223, 5.015, 5.037], "face": "(210)", "cells_in_the_ending": 1, "outer_planes_before_relaxing": "HfO, HfO at 0.3 Å, O₃ at 0.7 Å, O₂ at 1.1 Å", "on_the_relaxed_bare_face": "each element's outermost atom lies at a depth of 0.0 Å for O and 0.7 Å for Hf", "note": "The lattice lengths are the unstrained crystal's, and the bare levels the strained film's.", "hse06_gap_eV": 6.04, "r2scan_rvv10_gap_without_spin_orbit_coupling_eV": 4.95, "spin_orbit_coupling_included": true, "bare_ionisation_energy_eV": 7.91, "bare_electron_affinity_eV": 1.87}, "fit": "1 cell of HfO₂(210) on 1 of Ca₂GeO₄(010), with [001] along [001], in 59.5 Å² and 180 atoms; the film is strained by +4.0% and +0.4% in the plane and −1.1% along its normal", "values": {"valence_offset_eV": -0.19, "conduction_offset_eV": 0.39, "work_of_separation_J_per_m2": 2.24, "shortest_distance_across_A": 2.02, "interface_dipole_eV": 0.99, "alignment": "straddling (type I), with the lower conduction edge in Ca₂GeO₄ and the higher valence edge in Ca₂GeO₄"}, "standard_errors": {}, "definitions": {"valence_offset_eV": "The film's valence edge less the substrate's.", "conduction_offset_eV": "The film's conduction edge less the substrate's.", "work_of_separation_J_per_m2": "The energy to part the interface into two relaxed slabs, with the film still strained.", "shortest_distance_across_A": "The shortest distance between an atom of the substrate and one of the film.", "interface_dipole_eV": "How far joining raises the film's levels against the substrate's, from where a common vacuum level puts them."}, "search": ["the learned potential PET-MAD, with D3's dispersion, relaxed 32 placings, and has a work of separation of 2.31 J/m² for this one", "Ca₂GeO₄ ends, before relaxing and in one cell of its face, in CaO₂, Ca₂Ge₂O₄ at 1.7 Å (the cut goes through a plane of Ca₂O₄, and leaves it partly filled, with CaO₂)", "HfO₂ ends, before relaxing and in one cell of its face, in HfO, HfO at 0.3 Å, O₃ at 0.7 Å, O₂ at 1.1 Å"], "other_endings": [], "bonding": "shortest distance across 2.02 Å (Hf–O, the film's atom first); contacts within 1.17 times their covalent radii and 0.7 Å of both atoms' shortest: Hf–O 3.4 per nm² at 2.02–2.03 Å, O–Ca 8.4 per nm² at 2.24–2.70 Å", "structure": {"cell_A": [[5.237, 0.0, 0.0], [0.0, 11.354, 0.0], [0.0, 0.0, 51.84]], "symbols": "Ca O O Ca Ca Ge Ge O O O O O O Ca Ca O O Ca Ca Ge Ge O O O O O O Ca Ca O O Ca Ca Ge Ge O O O O O O Ca Ca O O Ca Ca Ge Ge O O O O O O Ca Ca O O Ca Ca Ge Ge O O O O O O Ca Ca O O Ca Ca Ge Ge O O O O O O Ca O Hf Hf O O O O O O Hf Hf O O Hf Hf O O O O O O Hf Hf O O Hf Hf O O O O O O Hf Hf O O Hf Hf O O O O O O Hf Hf O O Hf Hf O O O O O O Hf Hf O O Hf Hf O O O O O O Hf Hf O O Hf Hf O O O O O O Hf Hf O O Hf Hf O O O O O O Hf Hf O", "substrate_atoms": 84, "positions_from_the_learned_potential_A": [[4.99, 0.56, 6.71], [4.71, 2.89, 7.12], [3.81, 9.83, 6.66], [2.7, 2.63, 8.48], [5.11, 8.16, 8.08], [5.04, 4.38, 8.08], [2.89, 10.29, 8.07], [3.56, 0.56, 8.34], [4.4, 6.03, 7.87], [1.52, 4.49, 8.24], [1.13, 10.41, 7.96], [3.62, 9.38, 9.41], [4.14, 3.94, 9.59], [2.71, 5.81, 9.57], [5.2, 11.23, 9.87], [1.4, 1.78, 10.12], [1.08, 7.64, 10.04], [2.65, 8.81, 11.5], [5.23, 3.23, 11.47], [0.38, 6.78, 11.43], [2.24, 1.06, 11.49], [1.51, 10.79, 11.5], [1.18, 5.2, 11.41], [3.87, 6.77, 11.44], [3.98, 1.03, 11.47], [1.13, 7.54, 12.86], [1.49, 1.86, 12.86], [0.0, 0.0, 13.15], [2.62, 5.68, 13.15], [4.11, 3.81, 13.45], [3.75, 9.49, 13.45], [2.58, 2.51, 14.85], [0.04, 8.18, 14.85], [4.88, 4.58, 14.85], [2.98, 10.26, 14.85], [3.73, 0.53, 14.85], [4.13, 6.2, 14.85], [1.39, 4.62, 14.85], [1.23, 10.3, 14.85], [3.75, 9.49, 16.25], [4.11, 3.81, 16.25], [2.62, 5.68, 16.54], [0.0, 0.0, 16.54], [1.49, 1.86, 16.83], [1.13, 7.54, 16.83], [2.66, 8.85, 18.23], [5.2, 3.17, 18.23], [0.36, 6.77, 18.23], [2.26, 1.09, 18.23], [1.51, 10.83, 18.23], [1.11, 5.15, 18.23], [3.85, 6.73, 18.23], [4.0, 1.05, 18.23], [1.13, 7.54, 19.63], [1.49, 1.86, 19.63], [0.0, 0.0, 19.92], [2.62, 5.68, 19.92], [4.11, 3.81, 20.22], [3.75, 9.49, 20.22], [2.6, 2.48, 21.59], [0.02, 8.2, 21.56], [4.87, 4.59, 21.61], [2.98, 10.24, 21.63], [3.74, 0.49, 21.64], [4.12, 6.21, 21.6], [1.37, 4.63, 21.6], [1.24, 10.27, 21.6], [3.74, 9.43, 23.02], [4.09, 3.88, 23.02], [2.58, 5.69, 23.27], [0.02, 11.27, 23.41], [1.43, 1.87, 23.45], [1.1, 7.53, 23.51], [2.66, 8.94, 25.06], [0.0, 3.13, 24.91], [0.26, 6.8, 24.85], [2.36, 1.16, 24.78], [1.71, 10.91, 24.93], [1.03, 5.22, 25.02], [3.76, 6.72, 25.02], [4.08, 1.22, 24.79], [0.87, 7.78, 26.21], [1.92, 2.32, 26.07], [2.61, 5.5, 26.67], [1.17, 6.19, 45.17], [2.33, 7.52, 44.34], [0.33, 1.9, 44.5], [1.38, 0.39, 45.18], [1.57, 3.5, 44.43], [4.3, 3.62, 44.26], [1.16, 9.13, 44.24], [3.72, 9.19, 44.17], [3.76, 1.15, 43.88], [2.53, 10.81, 43.83], [0.33, 5.12, 43.7], [3.81, 6.39, 43.52], [1.15, 1.66, 42.73], [2.92, 3.02, 42.89], [5.2, 8.91, 42.58], [1.24, 7.02, 42.68], [1.38, 10.51, 42.16], [4.04, 10.56, 41.94], [1.59, 4.5, 42.04], [4.21, 4.55, 41.84], [3.52, 8.12, 41.53], [2.91, 6.17, 41.5], [0.13, 0.71, 41.18], [3.62, 1.91, 41.25], [0.88, 8.68, 40.54], [2.72, 9.79, 40.47], [0.22, 4.31, 40.18], [0.96, 2.43, 40.19], [1.51, 6.03, 39.88], [4.13, 6.11, 39.72], [1.51, 0.01, 39.71], [4.13, 0.09, 39.54], [3.57, 3.69, 39.25], [2.82, 1.79, 39.25], [0.2, 7.63, 38.95], [3.58, 8.77, 38.94], [0.96, 4.24, 38.2], [2.82, 5.39, 38.19], [0.2, 11.23, 37.88], [0.96, 9.33, 37.89], [1.51, 1.56, 37.59], [4.13, 1.64, 37.43], [1.51, 6.9, 37.41], [4.13, 6.98, 37.25], [3.57, 10.58, 36.96], [2.82, 8.68, 36.96], [0.2, 3.16, 36.65], [3.58, 4.3, 36.65], [0.96, 11.13, 35.91], [2.82, 0.92, 35.9], [0.2, 6.76, 35.59], [0.96, 4.86, 35.6], [1.51, 8.45, 35.3], [4.13, 8.53, 35.14], [1.51, 2.44, 35.12], [4.13, 2.52, 34.96], [3.57, 6.11, 34.67], [2.82, 4.21, 34.67], [0.2, 10.05, 34.36], [3.58, 11.19, 34.36], [0.96, 6.67, 33.61], [2.82, 7.81, 33.61], [0.2, 2.29, 33.3], [0.96, 0.39, 33.31], [1.51, 3.99, 33.01], [4.13, 4.07, 32.85], [1.51, 9.32, 32.83], [4.13, 9.43, 32.63], [3.61, 1.65, 32.31], [2.82, 11.12, 32.36], [0.13, 5.63, 32.11], [3.53, 6.8, 32.02], [1.05, 2.14, 31.31], [2.77, 3.35, 31.32], [0.25, 9.24, 31.01], [0.93, 7.32, 31.01], [1.59, 10.82, 30.7], [4.21, 10.96, 30.51], [1.42, 4.88, 30.67], [3.99, 5.01, 30.44], [3.82, 8.46, 29.83], [2.65, 6.61, 30.03], [0.27, 1.09, 29.68], [3.93, 2.6, 29.7], [1.14, 9.05, 28.98], [2.94, 10.3, 28.88], [5.17, 4.52, 28.85], [1.28, 2.99, 28.75], [1.22, 6.09, 28.42], [3.89, 6.32, 28.3], [1.67, 0.48, 28.36], [4.16, 0.55, 28.13], [4.1, 3.78, 27.25], [2.89, 2.12, 27.84], [5.08, 7.94, 27.96], [3.65, 9.19, 27.3]], "relaxed_positions_A": [[4.99, 0.56, 6.71], [4.71, 2.89, 7.12], [3.81, 9.83, 6.66], [2.7, 2.63, 8.48], [5.11, 8.16, 8.08], [5.04, 4.38, 8.08], [2.89, 10.29, 8.07], [3.56, 0.56, 8.34], [4.4, 6.03, 7.87], [1.52, 4.49, 8.24], [1.13, 10.41, 7.96], [3.62, 9.38, 9.41], [4.14, 3.94, 9.59], [2.71, 5.81, 9.57], [5.2, 11.23, 9.87], [1.4, 1.78, 10.12], [1.08, 7.64, 10.04], [2.65, 8.81, 11.5], [5.23, 3.23, 11.47], [0.38, 6.78, 11.43], [2.24, 1.06, 11.49], [1.51, 10.79, 11.5], [1.18, 5.2, 11.41], [3.87, 6.77, 11.44], [3.98, 1.03, 11.47], [1.13, 7.54, 12.86], [1.49, 1.86, 12.86], [0.0, 0.0, 13.15], [2.62, 5.68, 13.15], [4.11, 3.81, 13.45], [3.75, 9.49, 13.45], [2.58, 2.51, 14.85], [0.04, 8.18, 14.85], [4.88, 4.58, 14.85], [2.98, 10.26, 14.85], [3.73, 0.53, 14.85], [4.13, 6.2, 14.85], [1.39, 4.62, 14.85], [1.23, 10.3, 14.85], [3.75, 9.49, 16.25], [4.11, 3.81, 16.25], [2.62, 5.68, 16.54], [0.0, 0.0, 16.54], [1.49, 1.86, 16.83], [1.13, 7.54, 16.83], [2.66, 8.85, 18.23], [5.2, 3.17, 18.23], [0.36, 6.77, 18.23], [2.26, 1.09, 18.23], [1.51, 10.83, 18.23], [1.11, 5.15, 18.23], [3.85, 6.73, 18.23], [4.0, 1.05, 18.23], [1.13, 7.54, 19.63], [1.49, 1.86, 19.63], [0.0, 0.0, 19.92], [2.62, 5.68, 19.92], [4.11, 3.81, 20.22], [3.75, 9.49, 20.22], [2.6, 2.48, 21.58], [0.03, 8.2, 21.55], [4.87, 4.6, 21.61], [2.98, 10.24, 21.63], [3.75, 0.49, 21.65], [4.11, 6.22, 21.6], [1.37, 4.63, 21.61], [1.24, 10.28, 21.61], [3.74, 9.42, 23.02], [4.08, 3.88, 23.02], [2.59, 5.7, 23.27], [0.02, 11.26, 23.42], [1.42, 1.86, 23.44], [1.1, 7.54, 23.51], [2.66, 8.94, 25.05], [0.0, 3.13, 24.89], [0.26, 6.8, 24.85], [2.35, 1.16, 24.78], [1.7, 10.91, 24.95], [1.04, 5.22, 25.02], [3.76, 6.72, 25.02], [4.07, 1.21, 24.81], [0.87, 7.77, 26.22], [1.92, 2.33, 26.07], [2.61, 5.5, 26.66], [1.17, 6.18, 45.16], [2.34, 7.51, 44.33], [0.34, 1.89, 44.49], [1.39, 0.38, 45.17], [1.58, 3.49, 44.42], [4.31, 3.61, 44.25], [1.17, 9.12, 44.23], [3.73, 9.18, 44.16], [3.77, 1.15, 43.87], [2.54, 10.8, 43.82], [0.33, 5.11, 43.69], [3.82, 6.38, 43.51], [1.16, 1.65, 42.72], [2.93, 3.01, 42.88], [5.21, 8.9, 42.57], [1.25, 7.01, 42.67], [1.38, 10.5, 42.15], [4.04, 10.55, 41.93], [1.6, 4.5, 42.03], [4.22, 4.54, 41.83], [3.52, 8.11, 41.53], [2.92, 6.16, 41.49], [0.14, 0.7, 41.17], [3.63, 1.9, 41.24], [0.89, 8.67, 40.53], [2.73, 9.78, 40.46], [0.23, 4.3, 40.17], [0.97, 2.42, 40.18], [1.52, 6.02, 39.87], [4.14, 6.1, 39.71], [1.52, 0.01, 39.7], [4.13, 0.09, 39.54], [3.58, 3.68, 39.24], [2.83, 1.78, 39.25], [0.21, 7.62, 38.94], [3.59, 8.76, 38.93], [0.97, 4.23, 38.19], [2.83, 5.38, 38.18], [0.21, 11.22, 37.87], [0.96, 9.32, 37.88], [1.52, 1.56, 37.58], [4.14, 1.64, 37.42], [1.52, 6.89, 37.41], [4.13, 6.97, 37.24], [3.58, 10.57, 36.95], [2.83, 8.67, 36.96], [0.21, 3.15, 36.65], [3.59, 4.3, 36.64], [0.97, 11.12, 35.9], [2.83, 0.92, 35.89], [0.21, 6.75, 35.58], [0.96, 4.85, 35.59], [1.52, 8.44, 35.29], [4.14, 8.52, 35.13], [1.52, 2.43, 35.12], [4.13, 2.51, 34.95], [3.58, 6.1, 34.66], [2.83, 4.2, 34.67], [0.21, 10.04, 34.36], [3.59, 11.18, 34.35], [0.97, 6.66, 33.61], [2.83, 7.8, 33.6], [0.21, 2.29, 33.29], [0.96, 0.38, 33.3], [1.52, 3.98, 33.0], [4.14, 4.06, 32.84], [1.52, 9.32, 32.83], [4.14, 9.41, 32.63], [3.61, 1.64, 32.31], [2.84, 11.11, 32.35], [0.14, 5.62, 32.1], [3.52, 6.79, 32.02], [1.05, 2.15, 31.3], [2.78, 3.34, 31.3], [0.27, 9.24, 31.01], [0.92, 7.31, 30.99], [1.6, 10.82, 30.7], [4.22, 10.95, 30.51], [1.43, 4.87, 30.66], [4.0, 5.0, 30.44], [3.83, 8.45, 29.84], [2.66, 6.61, 30.03], [0.28, 1.08, 29.67], [3.94, 2.59, 29.7], [1.16, 9.04, 28.99], [2.96, 10.29, 28.87], [5.18, 4.51, 28.85], [1.28, 2.97, 28.75], [1.22, 6.08, 28.42], [3.89, 6.31, 28.3], [1.69, 0.46, 28.36], [4.18, 0.54, 28.12], [4.11, 3.77, 27.26], [2.9, 2.1, 27.83], [5.09, 7.93, 27.96], [3.67, 9.18, 27.3]], "largest_force_eV_per_A": 0.01}, "notes_on_the_results": {"warnings": ["Ca₂GeO₄'s bare levels, and so the dipole, are those of its partly filled plane, and may be far from a real surface's. So may the line-up, where the crystals hardly bond."]}, "run_times": ["structure search with the learned potential PET-MAD and D3 (180 atoms): 737 s on 16 vCPUs (AMD EPYC).", "r²SCAN+rVV10 potentials and edges of a bulk crystal in our DFT code, 2 runs (12 to 28 atoms): 8 to 10 s each on 16 vCPUs (AMD EPYC, Intel Xeon).", "HSE06 band edges of a bulk crystal in our DFT code (28 atoms): 22 s on 60 vCPUs (AMD EPYC).", "HSE06 band edges of a bulk crystal in our DFT code (12 atoms): 11 s on 16 vCPUs (AMD EPYC).", "r²SCAN+rVV10 relaxation of a slab in our DFT code, 3 runs (84 to 180 atoms): 79 to 863 s each on 16 vCPUs (AMD EPYC, Intel Xeon).", "r²SCAN+rVV10 single point of a slab in our DFT code, 3 runs (84 to 180 atoms): 49 to 230 s each on 16 vCPUs (AMD EPYC, Intel Xeon)."]}